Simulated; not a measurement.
{"series": "Reactions with AlH(CH3)2 in the gas: exchange of ligands, by its Al–H, at a precursor's I", "what_changes": "the precursor, which may be a fragment of one or the product of its earlier exchanges, and may never have been made", "about": "These values are gathered from the members' own records, and the series may have further members that aren't given here. A pair of members is compared in the methods that have both. The methods disagree on it if two put it in opposite orders, each by more than any stated margin, and it's otherwise too close to tell if one is within that margin. Signs are counted likewise. A percentage is null where the mean size is within the margin. Agreement between methods doesn't show that they're right.", "quantities": [{"quantity": "the reaction's enthalpy at 298 K, in kJ/mol", "methods_and_checks": ["Single points in def2-TZVPD in PySCF, on ωB97X-D3(BJ) structures (or in a few cases ωB97X-V's) that the learned potential OrbMol-v2 proposed, with harmonic thermal terms. Each is one reaction of free molecules in the gas, which was listed by rule, and the pair may react faster in another way. Against measurements on small molecules, ωB97M-V missed three of our five marks. Its reaction enthalpies are off by 7 kJ/mol on average (8%) in 27 cases with no transition metal, which passed, and by 20 (24%) in 14 with one, which missed. Its 16 rates of abstraction are off threefold on average, which passed. Its 12 other rates are off twentyfold, and their changes between like cases by 106%, which missed. The worst are its only two of transition metals: Ti(NMe2)4 with NH3 is ten million times too slow, for no known reason, and Fe(CO)4 with H2, which changes spin, 20,000 times too fast. Its 20 activation energies are off by 7 kJ/mol (42%), which missed. In that order CCSD(T), which lacks that Ti case, is off by 6%, 16%, elevenfold, eightfold and 21%. Four more cases have no calculated rate. Nearly all the rates are of silanes and germanes, and none is of Mo, W, Ru, Rh or Ir, nor of an exchange between centres, a silylation, an addition to an oxo or a transfer of O."], "members": [{"member": "CuI + AlH(CH3)2 → CuH + Al(CH3)2I", "note": "Its own record has doubts.", "ωB97M-V": 3.5, "PW6B95-D3(BJ)": 4.6, "PBE0-D3(BJ)": 0.4, "r²SCAN-D4": -8.9}, {"member": "HfI4 + AlH(CH3)2 → HfHI3 + Al(CH3)2I", "ωB97M-V": 24.2, "PW6B95-D3(BJ)": 34.2, "PBE0-D3(BJ)": 30.4, "r²SCAN-D4": 29.9}, {"member": "MoI4 + AlH(CH3)2 → MoHI3 + Al(CH3)2I (MoI4 as a triplet) (MoHI3 as a triplet)", "ωB97M-V": -41.4, "PW6B95-D3(BJ)": -22.4, "PBE0-D3(BJ)": -29.7, "r²SCAN-D4": -28.9}, {"member": "MoO2I2 + AlH(CH3)2 → MoH(O)2I + Al(CH3)2I", "note": "Its own record has doubts.", "ωB97M-V": -35.9, "PW6B95-D3(BJ)": -22.3, "PBE0-D3(BJ)": -25.2, "r²SCAN-D4": -20.1}, {"member": "NbI5 + AlH(CH3)2 → NbHI4 + Al(CH3)2I", "note": "Its own record has doubts.", "ωB97M-V": -91.5, "PW6B95-D3(BJ)": -68.0, "PBE0-D3(BJ)": -78.1, "r²SCAN-D4": -77.7}, {"member": "TaI5 + AlH(CH3)2 → TaHI4 + Al(CH3)2I", "ωB97M-V": -71.8, "PW6B95-D3(BJ)": -54.5, "PBE0-D3(BJ)": -63.7, "r²SCAN-D4": -66.7}, {"member": "TiI4 + AlH(CH3)2 → TiHI3 + Al(CH3)2I", "note": "Its own record has doubts.", "ωB97M-V": -4.4, "PBE0-D3(BJ)": 12.9, "r²SCAN-D4": 18.8}], "agreement": {"margin": 4.0, "all methods": {"on_each_member's_sign": {"agree": 5, "disagree": 2}, "on_each_pair's_order": {"agree": 19, "disagree": 1, "too_close_to_tell": 1}}, "PBE0-D3(BJ) against ωB97M-V": {"on_each_member's_sign": {"agree": 5, "disagree": 1, "too_close_to_tell": 1}, "on_each_pair's_order": {"agree": 20, "disagree": 1}, "mean_difference": 9.19, "mean_absolute_difference_as_percent_of_the_mean_size": 25.9, "mean_absolute_difference_in_changes_between_members_as_percent_of_their_mean_size": 14.8}, "r²SCAN-D4 against ωB97M-V": {"on_each_member's_sign": {"agree": 5, "disagree": 1, "too_close_to_tell": 1}, "on_each_pair's_order": {"agree": 20, "disagree": 1}, "mean_difference": 9.1, "mean_absolute_difference_as_percent_of_the_mean_size": 32.5, "mean_absolute_difference_in_changes_between_members_as_percent_of_their_mean_size": 25.5}, "PW6B95-D3(BJ) against ωB97M-V": {"on_each_member's_sign": {"agree": 5, "disagree": 0, "too_close_to_tell": 1}, "on_each_pair's_order": {"agree": 14, "disagree": 0, "too_close_to_tell": 1}, "mean_difference": 14.1, "mean_absolute_difference_as_percent_of_the_mean_size": 31.5, "mean_absolute_difference_in_changes_between_members_as_percent_of_their_mean_size": 17.6}}}]}